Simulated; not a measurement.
{"series": "Ordered monolayers: R = octyl; bare Cu(110); 3.72 molecules per nm²", "what_changes": "the head", "about": "These values are gathered from the members' own records, and the series may have further members that aren't given here. A pair of members is compared in the methods that have both. The methods disagree on it if two put it in opposite orders, each by more than any stated margin, and it's otherwise too close to tell if one is within that margin. Signs are counted likewise. A percentage is null where the mean size is within the margin. Agreement between methods doesn't show that they're right.", "quantities": [{"quantity": "the energy of the equation, per molecule, in eV", "methods_and_checks": ["Plane-wave PAW DFT in VASP 6.6.1, at 0 K with no vibrations. rev-vdW-DF2 relaxed the structures, and r²SCAN+rVV10, optB88-vdW and BEEF-vdW are single points on those. This slab is thin: in single points with six more planes, two layers bound about 0.05 eV (2 to 5%) more weakly, and their changes of work function were up to 0.1 eV more negative, which is a third of the smaller. These calculations missed our marks against measured monolayers, as their changes of work function are off by 69 to 87%, mostly too negative, and their energies are unchecked. A second, harder search of 55 random layers found a packing over 0.1 eV lower for 3 of them, by up to 0.3 eV (16%). It moved their changes of work function, which depend strongly on the packing, by about 0.14 eV (12%) on average, and by up to 1.6 eV."], "members": [{"member": "R–COOH → RCOO* + ½ H₂", "rev-vdW-DF2": -1.73, "r²SCAN+rVV10": -2.01, "optB88-vdW": -2.08, "BEEF-vdW": -1.47}, {"member": "R–NH₂ → RNH₂*", "rev-vdW-DF2": -1.47, "r²SCAN+rVV10": -1.62, "optB88-vdW": -1.73, "BEEF-vdW": -1.06}, {"member": "R–PO(OH)₂ → RPO₃H* + ½ H₂", "rev-vdW-DF2": -2.52, "r²SCAN+rVV10": -2.93, "optB88-vdW": -2.89, "BEEF-vdW": -1.9}, {"member": "R–SH → RS* + ½ H₂", "rev-vdW-DF2": -2.04, "r²SCAN+rVV10": -2.27, "optB88-vdW": -2.3, "BEEF-vdW": -1.6}], "agreement": {"margin": 0.1, "all methods": {"on_each_member's_sign": {"agree": 4, "disagree": 0}, "on_each_pair's_order": {"agree": 6, "disagree": 0}}, "r²SCAN+rVV10 against rev-vdW-DF2": {"on_each_member's_sign": {"agree": 4, "disagree": 0}, "on_each_pair's_order": {"agree": 6, "disagree": 0}, "mean_difference": -0.268, "mean_absolute_difference_as_percent_of_the_mean_size": 13.8, "mean_absolute_difference_in_changes_between_members_as_percent_of_their_mean_size": 24.0}, "optB88-vdW against rev-vdW-DF2": {"on_each_member's_sign": {"agree": 4, "disagree": 0}, "on_each_pair's_order": {"agree": 6, "disagree": 0}, "mean_difference": -0.31, "mean_absolute_difference_as_percent_of_the_mean_size": 16.0, "mean_absolute_difference_in_changes_between_members_as_percent_of_their_mean_size": 12.1}, "BEEF-vdW against rev-vdW-DF2": {"on_each_member's_sign": {"agree": 4, "disagree": 0}, "on_each_pair's_order": {"agree": 6, "disagree": 0}, "mean_difference": 0.432, "mean_absolute_difference_as_percent_of_the_mean_size": 22.3, "mean_absolute_difference_in_changes_between_members_as_percent_of_their_mean_size": 32.1}}}, {"quantity": "the change of work function, in eV", "methods_and_checks": ["Plane-wave PAW DFT in VASP 6.6.1, at 0 K with no vibrations. rev-vdW-DF2 relaxed the structures, and r²SCAN+rVV10, optB88-vdW and BEEF-vdW are single points on those. This slab is thin: in single points with six more planes, two layers bound about 0.05 eV (2 to 5%) more weakly, and their changes of work function were up to 0.1 eV more negative, which is a third of the smaller. These calculations missed our marks against measured monolayers, as their changes of work function are off by 69 to 87%, mostly too negative, and their energies are unchecked. A second, harder search of 55 random layers found a packing over 0.1 eV lower for 3 of them, by up to 0.3 eV (16%). It moved their changes of work function, which depend strongly on the packing, by about 0.14 eV (12%) on average, and by up to 1.6 eV."], "members": [{"member": "R–COOH → RCOO* + ½ H₂", "rev-vdW-DF2": -0.31, "r²SCAN+rVV10": -0.27, "optB88-vdW": -0.25, "BEEF-vdW": -0.13}, {"member": "R–NH₂ → RNH₂*", "rev-vdW-DF2": -2.09, "r²SCAN+rVV10": -2.11, "optB88-vdW": -2.09, "BEEF-vdW": -2.02}, {"member": "R–PO(OH)₂ → RPO₃H* + ½ H₂", "rev-vdW-DF2": -0.67, "r²SCAN+rVV10": -0.64, "optB88-vdW": -0.63, "BEEF-vdW": -0.53}, {"member": "R–SH → RS* + ½ H₂", "rev-vdW-DF2": -0.67, "r²SCAN+rVV10": -0.62, "optB88-vdW": -0.61, "BEEF-vdW": -0.51}], "agreement": {"margin": 0.3, "all methods": {"on_each_member's_sign": {"agree": 3, "disagree": 0, "too_close_to_tell": 1}, "on_each_pair's_order": {"agree": 5, "disagree": 0, "too_close_to_tell": 1}}, "r²SCAN+rVV10 against rev-vdW-DF2": {"on_each_member's_sign": {"agree": 3, "disagree": 0, "too_close_to_tell": 1}, "on_each_pair's_order": {"agree": 5, "disagree": 0, "too_close_to_tell": 1}, "mean_difference": 0.025, "mean_absolute_difference_as_percent_of_the_mean_size": 3.7, "mean_absolute_difference_in_changes_between_members_as_percent_of_their_mean_size": 4.1}, "optB88-vdW against rev-vdW-DF2": {"on_each_member's_sign": {"agree": 3, "disagree": 0, "too_close_to_tell": 1}, "on_each_pair's_order": {"agree": 5, "disagree": 0, "too_close_to_tell": 1}, "mean_difference": 0.04, "mean_absolute_difference_as_percent_of_the_mean_size": 4.3, "mean_absolute_difference_in_changes_between_members_as_percent_of_their_mean_size": 3.7}, "BEEF-vdW against rev-vdW-DF2": {"on_each_member's_sign": {"agree": 3, "disagree": 0, "too_close_to_tell": 1}, "on_each_pair's_order": {"agree": 5, "disagree": 0, "too_close_to_tell": 1}, "mean_difference": 0.137, "mean_absolute_difference_as_percent_of_the_mean_size": 14.7, "mean_absolute_difference_in_changes_between_members_as_percent_of_their_mean_size": 6.6}}}]}